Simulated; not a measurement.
{"title": "Diffusion of F through VSi₂, as an interstitial", "series": ["F in silicides, between the sites", "Light impurities in VSi₂, between the sites"], "method": "Plane-wave PAW DFT in VASP 6.6.1, in a neutral periodic cell of the ideal crystal, of fixed size, with no spin–orbit coupling. The supercells have no spin, though PBEsol tested the guest's main structures for a moment. The learned potentials PET-MAD-S 1.6 and PET-OMAD-S 1.0 proposed structures and shaped the optimiser's steps, and give none of the values. r²SCAN relaxed them with quicker settings: a coarse 2×2×2 k-mesh, a smearing of 0.2 eV, a cutoff of 400 eV, and softer PAW datasets, some with fewer semicore shells. Those also gave the guest's force constants, by central differences with the host held still. Its final energies are single points at 500 eV, with the recommended or harder datasets, on a 5×4×4 mesh in the coarse mesh's density (Harris's energy), extrapolated from a smearing of 0.1 eV to none. For those each structure was given any symmetry that it had within 0.1 Å, and stretched to those datasets' lattice, which was relaxed at 800 eV. r²SCAN+rVV10, PBEsol and RPBE gave single points at those structures on the coarse mesh, stretched to each one's own lattice (for r²SCAN+rVV10 only to first order, by the pressure), and take r²SCAN's correction for the mesh and its force constants. Each relaxed its own gases and elements.", "search": "Between them the potentials found 15 forms and tried 127 paths. r²SCAN's runs on those that could matter numbered 25 for single points, 2 for relaxations and 8 for searches for saddles. Each new saddle that converged was followed down to its ends. Twenty random cases were searched again, harder and from another seed but with the same potentials. They gave no path that was over 0.02 eV (1%) lower. The guest may push out a host atom that stays near, but the crystal has no other defect. In a real film, grain boundaries are often much faster than the lattice.", "definitions": "A migration barrier is the highest saddle of the lowest path found on which the guest can travel without end in those directions, over its lowest form. Directions are on the conventional cell's three axes. The diffusivity is a lone interstitial's, from harmonic transition-state theory for each hop found, summed over the crystal's network of them. It counts only the guest's own vibrations, and leaves out the host's, tunnelling, recrossing, expansion, melting and changes of phase. The theory fails where a barrier is under a few kT, and an error of 0.1 eV is 0.75 decades at 400 °C. The activation energy and D₀ are those of the tangent to ln D against 1/kT. The permeability is the interstitials' steady flux times a film's thickness, with 1 bar of each named gas on one side and no guest on the other. It assumes a dilute solution, surfaces in equilibrium with the gases, and that no compound of the guest forms, so under a reactive gas it's only a coefficient, to be scaled down to the guest's real activity. A relaxation volume is the defect's swelling of the crystal at a fixed shape: the rise in the cell's pressure times its volume, over the bulk modulus for an even scaling of the perfect crystal. A free crystal's can differ much where the crystal is anisotropic or its atoms shift under pressure, and a small one even in sign. The strain energy is roughly what the even swelling would release, and hasn't been taken off.", "known_errors": "We found no sound measurement for this sort of guest and host, so these values are unchecked. In tests, a still finer mesh moved barriers by up to 0.04 eV (3%) in eight cases, harder datasets at 600 eV by up to 0.01 eV (1%) in six, and a self-consistent density by as much in five. The fine mesh's own correction can be 0.2 eV (about 10%), so the path that the coarse one chose may not be quite the lowest. The cell's size wasn't tested. Relaxation volumes come from the coarse mesh, and were up to 12% off for five interstitials, and probably about 20% for copper's vacancy, though one doubtful test gave 50%. A hop that seemed to lie well under the highest had only one single point, which can miss its top.", "host": {"name": "VSi₂", "structure": "CrSi₂ type", "space_group": "P6_222 (180)", "r²SCAN lattice constants, Å": [4.532, 4.532, 6.327], "r²SCAN bulk modulus, under a uniform stretch with no relaxation, GPa": 189, "supercell": "162 sites, about 13 Å or more from their images", "formation energy, eV per atom": {"r²SCAN": -0.46, "r²SCAN+rVV10": -0.49, "PBEsol": -0.59, "RPBE": -0.45}, "r²SCAN mean Bader charges, e": {"V": 0.86, "Si": -0.43}}, "traps": "In r²SCAN, the Si vacancy binds this guest by 3.10 eV. In r²SCAN, the V vacancy binds this guest by 2.68 eV. With vacancies in equilibrium, r²SCAN has at most about 10^-7 of the guests as interstitials at 400 °C. So a measured diffusivity would be that much lower, unless the guest moves faster with vacancies, which wasn't calculated. Such traps lower the effective diffusivity, but not the steady permeation by interstitials.", "values": {"migration barrier along [0 0 1], eV": {"static": {"r²SCAN": 0.55, "r²SCAN+rVV10": 0.54, "PBEsol": 0.45, "RPBE": 0.48}, "with zero-point energies": {"r²SCAN": 0.52, "r²SCAN+rVV10": 0.52, "PBEsol": 0.43, "RPBE": 0.45}}, "migration barrier in all three dimensions, eV": {"static": {"r²SCAN": 0.57, "r²SCAN+rVV10": 0.58, "PBEsol": 0.54, "RPBE": 0.48}, "with zero-point energies": {"r²SCAN": 0.55, "r²SCAN+rVV10": 0.56, "PBEsol": 0.52, "RPBE": 0.46}}, "agreement": "r²SCAN, r²SCAN+rVV10, PBEsol and RPBE put the lowest static barrier from 0.45 to 0.55 eV, a spread of 18% of r²SCAN's value.", "diffusivity in the fastest direction": {"direction, in r²SCAN at 400 °C": "along [0 0 1]", "log₁₀ D, with D in m²/s": {"100 °C": {"r²SCAN": -13.8, "r²SCAN+rVV10": -13.8, "PBEsol": -12.7, "RPBE": -13.0}, "400 °C": {"r²SCAN": -10.4, "r²SCAN+rVV10": -10.5, "PBEsol": -10.0, "RPBE": -10.0}, "800 °C": {"r²SCAN": -8.9, "r²SCAN+rVV10": -8.9, "PBEsol": -8.7, "RPBE": -8.7}}, "activation energy at 400 °C, eV": {"r²SCAN": 0.55, "r²SCAN+rVV10": 0.55, "PBEsol": 0.45, "RPBE": 0.48}, "log₁₀ D₀ at 400 °C, with D₀ in m²/s": {"r²SCAN": -6.3, "r²SCAN+rVV10": -6.3, "PBEsol": -6.6, "RPBE": -6.4}}, "diffusivity in the slowest direction": {"direction, in r²SCAN at 400 °C": "within the (0 0 1) plane", "log₁₀ D, with D in m²/s": {"100 °C": {"r²SCAN": -14.1, "r²SCAN+rVV10": -14.2, "PBEsol": -13.7, "RPBE": -13.1}, "400 °C": {"r²SCAN": -10.7, "r²SCAN+rVV10": -10.7, "PBEsol": -10.5, "RPBE": -10.2}, "800 °C": {"r²SCAN": -9.1, "r²SCAN+rVV10": -9.2, "PBEsol": -9.0, "RPBE": -8.8}}, "activation energy at 400 °C, eV": {"r²SCAN": 0.56, "r²SCAN+rVV10": 0.57, "PBEsol": 0.54, "RPBE": 0.49}, "log₁₀ D₀ at 400 °C, with D₀ in m²/s": {"r²SCAN": -6.5, "r²SCAN+rVV10": -6.5, "PBEsol": -6.4, "RPBE": -6.5}}, "log₁₀ of the permeability in the fastest direction, in atoms m⁻¹ s⁻¹": {"under F₂": {"100 °C": {"r²SCAN": -8.6, "r²SCAN+rVV10": -7.8, "PBEsol": -8.6, "RPBE": -12.6}, "400 °C": {"r²SCAN": 3.4, "r²SCAN+rVV10": 3.8, "PBEsol": 3.2, "RPBE": 1.1}, "800 °C": {"r²SCAN": 8.9, "r²SCAN+rVV10": 9.2, "PBEsol": 8.8, "RPBE": 7.4}}, "under HF and H₂": {"100 °C": {"r²SCAN": -46.0, "r²SCAN+rVV10": -45.1, "PBEsol": -45.7, "RPBE": -48.3}, "400 °C": {"r²SCAN": -17.5, "r²SCAN+rVV10": -17.1, "PBEsol": -17.5, "RPBE": -18.9}, "800 °C": {"r²SCAN": -4.3, "r²SCAN+rVV10": -4.0, "PBEsol": -4.3, "RPBE": -5.2}}}}, "the lowest form, in r²SCAN": {"form": "The guest lies 1.15 Å from the nearest site, which is one of Si.", "guest's nearest atoms' distances, Å": {"Si": [1.7], "V": [1.99, 1.99]}, "guest's Bader charge, e": -0.97, "guest's Bader volume, Å³": 7.9, "quanta of the guest's vibrations, meV": [32, 62, 67], "relaxation volume, Å³": 14.3, "strain energy of the fixed cell, eV": 0.06, "atoms around the guest (x y z from it, Å)": "Si -0.27 -1.38 -0.96; V 1.10 -0.30 1.62; V -0.21 1.85 -0.70; Si 2.28 0.44 -0.66; Si -1.47 1.19 1.54; Si -2.48 0.47 -0.68; Si -1.33 -1.66 1.52; Si 0.99 2.34 1.48; Si 0.98 1.06 -2.74; V -1.34 -0.25 -2.82; V 2.10 -2.24 -0.65; Si 0.92 -2.85 1.46; V -2.45 -2.23 -0.63; Si 1.05 -1.57 -2.85"}, "the highest saddle for travel along [0 0 1], in r²SCAN": {"on a hop in which": "the guest moves 2.0 Å", "form": "The guest lies 1.4 Å from the nearest site, which is one of Si.", "guest's nearest atoms' distances, Å": {"Si": [1.8, 1.8], "V": [1.91]}, "guest's Bader charge, e": -1.03, "guest's Bader volume, Å³": 8.0, "quanta of the guest's vibrations across the path, meV": [43, 69], "relaxation volume, Å³": 14.2, "strain energy of the fixed cell, eV": 0.06, "atoms around the guest (x y z from it, Å)": "Si 1.80 -0.04 0.12; Si -0.93 1.54 -0.12; V -0.96 -1.66 0.00; Si 0.31 -0.82 -2.26; Si -0.86 -0.14 2.26; Si 1.38 1.17 2.13; Si 0.33 1.78 -2.13; V 1.47 2.54 0.00; V 1.44 -1.47 2.15; V -1.99 0.51 -2.15; Si 1.45 -2.76 0.01; Si -3.12 -0.13 -0.01; V 2.56 0.51 -2.10; V -0.84 2.47 2.10"}, "the highest saddle for travel in all three dimensions, in r²SCAN": {"on a hop in which": "the guest moves 1.45 Å", "form": "The guest lies 1.13 Å from the nearest site, which is one of Si.", "guest's nearest atoms' distances, Å": {"Si": [1.69, 2.1], "V": [1.94]}, "guest's Bader charge, e": -1.0, "guest's Bader volume, Å³": 8.3, "quanta of the guest's vibrations across the path, meV": [48, 73], "relaxation volume, Å³": 15.5, "strain energy of the fixed cell, eV": 0.07, "atoms around the guest (x y z from it, Å)": "Si -0.04 -0.76 1.50; V -1.47 0.34 -1.21; Si 1.31 -1.13 -1.20; Si 1.17 1.76 -1.11; V -0.10 2.35 1.06; Si 2.18 1.01 1.09; Si -2.41 0.99 1.07; Si -1.27 -2.32 -1.08; V 2.22 -1.72 1.09; V -2.38 -1.66 1.08; Si -0.12 -3.03 1.01; Si -1.27 2.90 -1.06; V 1.03 0.32 -3.16; V 1.06 0.31 3.23; V 3.31 0.32 -1.04"}, "path": {"about": "These hops can be repeated without end, with any steps between forms that differ by under 0.35 Å, which are taken to have no barrier and aren't listed. Energies here are r²SCAN's with the quicker settings, which can be 0.1 eV or more off, over form A, which is the lowest. A form with no energy wasn't fully relaxed in DFT, and its shape may be a learned potential's. A is in none of these hops, so the barrier includes their forms' height over it, and reaching them from A may cost more.", "forms": {"A": {"energy, eV": 0.0, "form": "The guest lies 1.15 Å from the nearest site, which is one of Si.", "guest's nearest atoms' distances, Å": {"Si": [1.7], "V": [1.99, 1.99]}}, "B": {"energy, eV": 0.18, "form": "The guest lies 1.16 Å from the nearest site, which is one of Si.", "guest's nearest atoms' distances, Å": {"Si": [1.74, 1.82], "V": [1.96]}}}, "hops": [{"from": "B", "to": "B", "in which": "the guest moves 1.09 Å", "top, eV": 0.33}, {"from": "B", "to": "B", "in which": "the guest moves 2.0 Å", "top, eV": 0.57}]}, "run_times": ["a perfect crystal, relaxed in r²SCAN in VASP, 4 runs (1 to 9 atoms): 64 to 695 s each on 32 vCPUs (AMD EPYC, Intel Xeon).", "a perfect crystal, relaxed in PBEsol in VASP, 3 runs (1 to 9 atoms): 35 to 189 s each on 32 vCPUs (AMD EPYC, Intel Xeon).", "a perfect crystal, relaxed in RPBE in VASP, 3 runs (1 to 9 atoms): 33 to 356 s each on 32 vCPUs (AMD EPYC, Intel Xeon).", "a perfect crystal, relaxed in r²SCAN+rVV10 in VASP, 3 runs (1 to 9 atoms): 77 to 387 s each on 32 vCPUs (AMD EPYC).", "a reference gas, relaxed in r²SCAN in VASP, with its vibrations, 3 runs (2 atoms): 197 to 355 s each on 16 vCPUs (AMD EPYC, Intel Xeon).", "a reference gas, relaxed in PBEsol in VASP, with its vibrations, 3 runs (2 atoms): 142 to 195 s each on 16 vCPUs (AMD EPYC, Intel Xeon).", "a reference gas, relaxed in RPBE in VASP, with its vibrations, 3 runs (2 atoms): 90 to 153 s each on 16 vCPUs (AMD EPYC).", "a reference gas, relaxed in r²SCAN+rVV10 in VASP, with its vibrations, 3 runs (2 atoms): 550 to 829 s each on 16 vCPUs (AMD EPYC).", "single points in r²SCAN and r²SCAN+rVV10 in VASP, with Bader charges by critic2, and r²SCAN's levels on the fine mesh, 7 runs (162 to 163 atoms): 5,026 to 19,674 s each on 32 vCPUs (AMD EPYC, Intel Xeon).", "a PBEsol single point in VASP, on the coarse mesh, 7 runs (162 to 163 atoms): 1,107 to 1,907 s each on 16 vCPUs (AMD EPYC).", "a RPBE single point in VASP, on the coarse mesh, 7 runs (162 to 163 atoms): 1,439 to 2,955 s each on 16 vCPUs (AMD EPYC, Intel Xeon).", "a search for forms and paths with the learned potential PET-MAD-S 1.6, which only proposes structures (163 atoms): 1,391 s on 8 vCPUs (Intel Xeon).", "a search for forms and paths with the learned potential PET-OMAD-S 1.0, which only proposes structures (163 atoms): 1,407 s on 8 vCPUs (AMD EPYC).", "the choice of the next runs, with any further paths from the learned potential PET-MAD-S 1.6, 7 runs: 1 to 72 s each on 4 vCPUs (AMD EPYC, Intel Xeon).", "a r²SCAN single point in VASP, to screen a proposed structure, 25 runs (163 atoms): 957 to 3,094 s each on 16 vCPUs (AMD EPYC, Intel Xeon).", "a r²SCAN relaxation in VASP, with the guest's force constants, 2 runs (163 atoms): 3,272 to 4,021 s each on 32 vCPUs (Intel Xeon).", "a r²SCAN search for a saddle in VASP, with the guest's force constants and a descent to its ends, 6 runs (163 atoms): 6,290 to 12,576 s each on 32 vCPUs (AMD EPYC, Intel Xeon).", "a r²SCAN search for a saddle in VASP, from an elastic band, with the guest's force constants and a descent to its ends, 2 runs (163 atoms): 17,036 to 32,384 s each on 32 vCPUs (AMD EPYC, Intel Xeon).", "PBEsol single points in VASP, with and without spin, 2 runs (163 atoms): 3,632 to 4,181 s each on 16 vCPUs (AMD EPYC, Intel Xeon)."]}